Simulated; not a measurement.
{"formula": "Sn6PoSe5", "space_group": "C2/m", "property": "electric field gradients and quadrupole couplings", "method": {"name": "r²SCAN+rVV10", "program": "dft", "known_error": "These runs use's own PAW data, which differ from the ground state's."}, "notes": ["The gradients are for atoms at rest. Vzz is the tensor's principal value of largest size. A site's number counts its element's sites in the structure's order.", "Spin–orbit coupling is left out, which can move the gradients at and beside Sn and Po. In our tests it moved some heavy elements' by next to nothing, and Bi's in Bi₂Se₃ by over half.", "We haven't compared a gradient at Po with measurement, so the known error doesn't cover it.", "The remaining notes are on the crystal's structure and ground state.", "Nearly all the compounds of Po from which the hull is built are copies of like elements' compounds, so a missing competing phase is likelier than usual.", "The ground state's two gaps alone don't show whether spin–orbit coupling has inverted the bands."], "caution": "Some of these results are doubtful; see the notes after them.", "values": {"sites": {"Sn1": {"Vzz_1e21_V_per_m2": -6.66, "asymmetry": 0.08}, "Sn2": {"Vzz_1e21_V_per_m2": -5.77, "asymmetry": 0.26}, "Po": {"Vzz_1e21_V_per_m2": 4.44, "asymmetry": 0.95, "Vzz_axis": "along b"}, "Se1": {"Vzz_1e21_V_per_m2": -5.58, "asymmetry": 0.46}, "Se2": {"Vzz_1e21_V_per_m2": 3.0, "asymmetry": 0.46}, "Se3": {"Vzz_1e21_V_per_m2": -3.21, "asymmetry": 0.34}}}, "structure": {"cell": {"a": 7.416, "b": 12.921, "c": 7.435, "beta": 109.72}, "sites": [["Sn", "4i", 0.2593, 0, 0.738], ["Sn", "8j", 0.2399, 0.3257, 0.7446], ["Po", "2a", 0, 0, 0], ["Se", "2d", 0, 0.5, 0.5], ["Se", "4g", 0, 0.3304, 0], ["Se", "4h", 0, 0.1593, 0.5]], "relaxed_in": "r²SCAN+rVV10", "starting_structure": "a guess, made by putting other elements into another crystal's structure, with its cell estimated from like compounds, by learned potentials and a fit to DFT's volumes"}, "ground_state": {"method": "r²SCAN+rVV10", "program": "dft", "energy_above_hull_meV_per_atom": 55, "magnetic_order": "none"}, "notes_on_the_results": {"notes": ["By Löwdin's projections in the DFT code, Po's p orbital along the axis of Vzz holds 1.39 electrons, and the two across it 1.41 each on average. These counts move charge from anions to cations, so they compare only between sites with like neighbours, and to about 0.03 electron. In our tests an imbalance of under 0.2 electron followed the gradient poorly.", "At Sn1, Sn2, Se1, Se2 and Se3, a coarser mesh of k-points may change the gradient by up to a quarter, or by 0.04 × 10²¹ V/m² where it is small.", "Where the asymmetry is near 1, Vzz's sign and axis say little.", "The remaining notes are on the crystal's structure and ground state.", "The ground state's bands, in r²SCAN+rVV10, touch or overlap only slightly, and that functional can close a real gap."]}, "run_times": {"this_property": ["r²SCAN+rVV10 single point with electric field gradients (12 atoms, 576 k-points): 20 s on 16 vCPUs (Intel Xeon).", "r²SCAN+rVV10 single point with electric field gradients on a coarser k-mesh as a check (12 atoms, 288 k-points): 48 s on 4 vCPUs (Intel Xeon).", "r²SCAN+rVV10 single point (12 atoms, 5×5×5 k-mesh): 67 s on 16 vCPUs (Intel Xeon).", "Together these used 26 vCPU-minutes."]}}